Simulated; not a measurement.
{"formula": "LaAg2O4", "space_group": "C2/c", "property": "orbital make-up of the electronic states", "method": {"name": "r²SCAN, with Löwdin's projections of the states", "program": "our DFT code", "known_error": "In our tests on 61 crystals, our DFT code and VASP agreed within 0.05 eV on a centre and 1 point on a share nine times in ten, but another choice of orbitals often changes a share by 10 to 60% of itself, and typically moves a centre by 0.1 eV, or by 0.3 for an early metal's d and 0.7 for a metal's p."}, "notes": ["Our DFT code projects the states on free atoms' orbitals, made orthogonal by Löwdin's method, and our own script averages over energy, so counts and shares are approximate.", "A shell's centre is the mean energy of the middle 80% of its filled states, over all its element's atoms, and its marks are the means around their 10% and 90% points. Its count includes its share of the bonds, so a formally empty shell has one too.", "What a shell has below the lowest energy that is counted, as in the 2s bands of N, O and F, is left out, so its count can be short.", "Energies are from the valence-band top, and states are counted down to −12 eV. A shell may have gaps between its marks, so its centre is a mean and needn't be a level. Weight in a distant band can pull a mark far out, and the centre too.", "The shares of the highest filled and the lowest empty state are means over any states that are degenerate with them. Those within 0.3 eV can differ, since a flatter band nearby can outweigh that state.", "The rest of the states lies in shells that aren't named, such as most elements' outer s, or in no orbital, as between the atoms. Most metals' empty p shells aren't projected on, so their neighbours' counts and shares take in part of that weight.", "The d shell of La is wide enough to take in part of the neighbours' states, so its weight in the filled states can be too high.", "The f shell of La is empty in the free atom, so its count is mixed in from other states, and its weight in the filled states depends much on the projection.", "The remaining notes are on the crystal's structure and ground state.", "r²SCAN can choose the wrong magnetic order, or give one to a crystal that really has none."], "caution": "The crystal's structure or ground state is in some doubt; see the notes after the results.", "values": {"filled_shells": {"Ag 4d": {"electrons_per_atom": 9.2, "centre_eV": -4.4, "lower_mark_eV": -6.2, "upper_mark_eV": -1.9}, "La 5d": {"electrons_per_atom": 1.1, "centre_eV": -3.48, "lower_mark_eV": -6.0, "upper_mark_eV": -1.6}, "La 4f": {"electrons_per_atom": 0.2, "centre_eV": -2.45, "lower_mark_eV": -5.0, "upper_mark_eV": -1.1}, "O 2p": {"electrons_per_atom": 4.9, "centre_eV": -3.02, "lower_mark_eV": -5.9, "upper_mark_eV": -1.3}}, "shares_within_0.3_eV_of_the_valence_band_top_percent": {"O 2p": 56, "Ag 4d": 35, "La 5d": 3, "La 4f": 1, "the rest": 5}, "shares_within_0.3_eV_of_the_conduction_band_bottom_percent": {"O 2p": 51, "Ag 4d": 37, "La 5d": 5, "La 4f": 1, "the rest": 6}, "shares_of_the_highest_filled_state_percent": {"O 2p": 59, "Ag 4d": 34, "La 5d": 3, "La 4f": 1, "the rest": 4}, "shares_of_the_lowest_empty_state_percent": {"O 2p": 51, "Ag 4d": 36, "La 5d": 3, "La 4f": 1, "the rest": 9}}, "structure": {"cell": {"a": 8.47, "b": 10.373, "c": 6.054, "beta": 133.45}, "sites": [["Ag", "4a", 0, 0, 0], ["Ag", "4c", 0.25, 0.25, 0], ["La", "4e", 0, 0.3754, 0.25], ["O", "8f", 0.1593, 0.181, 0.2086], ["O", "8f", 0.2002, 0.4256, 0.0878]], "relaxed_in": "r²SCAN", "starting_structure": "a guess, made by putting other elements into another crystal's structure, and relaxing or resizing it with learned potentials"}, "ground_state": {"method": "r²SCAN", "program": "our DFT code", "energy_above_hull_meV_per_atom": 0, "magnetic_order": "antiferromagnetic"}, "notes_on_the_results": {"notes": ["The remaining notes are on the crystal's structure and ground state.", "Without a U, the gap in r²SCAN of a compound with moments on an open d shell can be several times too narrow."]}, "run_times": {"this_property": ["Our DFT code, r²SCAN single point with density of states (14 atoms, 6×6×6 k-mesh, 11×11×11 k-mesh for the density of states, spin-polarised): 2.2 min on 16 vCPUs (AMD EPYC)."]}}